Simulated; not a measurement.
{"formula": "Ir5In3", "space_group": "Cmmm", "property": "Bader charges", "method": {"name": "r²SCAN, with Bader's analysis of the density", "program": "our DFT code", "known_error": "In our tests on over 100 crystals, our DFT code's and VASP's mean charges of an element differed by 0.01 e in the median, and by about 0.3 e at most, in perchlorates, where our DFT code's match a calculation with all the electrons."}, "notes": ["Sites are numbered by element in the order of the structure's list, and are given only where an element's atoms differ by 0.05 e or more.", "A Bader charge is not an oxidation state: in a salt it's usually smaller, and in an alloy it also counts how the atoms share the space.", "Our own script averages the atoms' charges, and gives any maximum of the density on a bond between two like atoms of a non-metal or metalloid to those atoms.", "Electrons between the atoms, as in an electride, count as an atom's unless the density has a maximum there.", "The values leave out spin–orbit coupling."], "structure": {"cell": {"a": 7.449, "b": 8.369, "c": 4.139}, "sites": [["Ir", "2a", 0, 0, 0], ["Ir", "4e", 0.25, 0.25, 0], ["Ir", "4h", 0.2542, 0, 0.5], ["In", "2b", 0.5, 0, 0], ["In", "4j", 0, 0.2354, 0.5]], "relaxed_in": "r²SCAN", "starting_structure": "a guess, made by putting other elements into a known structure and scaling its cell"}, "values": {"mean_charges_e": {"Ir": -0.56, "In": 0.93}, "charges_of_unlike_sites_e": {"Ir1": -0.29, "Ir2": -0.63, "Ir3": -0.63, "In1": 0.81, "In2": 1.0}, "mean_basin_volumes_Å3": {"Ir": 17.9, "In": 13.1}}, "ground_state": {"method": "r²SCAN", "program": "our DFT code", "energy_above_hull_meV_per_atom": 175, "magnetic_order": "none"}, "run_times": {"this_property": ["Our DFT code, r²SCAN single point with Bader charges (8 atoms, 686 k-points): 45 s on 4 vCPUs (AMD EPYC)."]}}